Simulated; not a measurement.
{"material": "amorphous Si₇₂Mg₂₈ oxynitride with 21% N", "family": "silicate, aluminate and oxynitride glasses", "design": {"Al": 0, "Mg": 28, "Sr": 0, "La": 0, "Y": 0, "Sc": 0, "Ta": 0, "Ti": 0, "nitrogen": 21}, "nominal_atomic_percent": {"Si": 28.16, "Mg": 10.95, "O": 48.1, "N": 12.79}, "method": "One small cell of this glass, which a learned potential quenched from the melt. r²SCAN in the DFT code relaxed the atoms without spin, in a cell whose volume the potential had set, and HSE06 was run on the result. A gap lies between a cell's highest filled and lowest empty levels at Γ, so tail and defect states count. The formation energy is from the elements' crystals and O₂ and N₂ molecules, with no correction. The quench is many orders of magnitude faster than any real melt's, and the glass has no hydrogen or pores, so a deposited film may be denser or lighter. This composition may crystallise, unmix or lose nitrogen when it is really melted.", "check_against_measurements": "None of these values has been checked against measurements.", "atoms_in_the_cell": {"Mg": 8, "N": 10, "O": 37, "Si": 22}, "shows_crystalline_order": false, "formation_energy_ev_per_atom": -2.475, "r2scan_gap_ev": 4.047, "hse06_gap_ev": 4.977, "relaxation": {"converged": true, "steps": 15, "energy_change_ev": -0.201, "largest_force_left_ev_per_angstrom": 0.017}, "structure_from_the_learned_potential": {"cubic_cell_side_angstrom": 9.939, "positions_angstrom": {"Mg": [[5.768, 8.554, 5.334], [5.728, 5.653, 2.954], [3.233, 0.445, 9.555], [3.44, 7.72, 8.079], [3.273, 7.413, 1.787], [1.991, 3.316, 1.137], [3.058, 0.395, 3.907], [8.332, 3.545, 1.926]], "N": [[4.137, 7.443, 6.024], [9.225, 7.832, 4.92], [8.774, 0.736, 4.608], [9.252, 5.76, 2.99], [9.05, 3.075, 3.898], [4.233, 5.265, 4.293], [9.327, 6.731, 0.295], [5.004, 1.49, 3.124], [3.618, 2.729, 5.201], [1.576, 3.661, 7.438]], "O": [[3.877, 2.185, 7.939], [2.133, 6.38, 8.585], [1.699, 1.35, 0.498], [9.445, 9.507, 0.166], [3.547, 3.533, 2.408], [1.37, 1.232, 3.347], [0.235, 4.187, 1.229], [1.667, 6.709, 5.388], [4.206, 8.708, 0.111], [6.824, 7.013, 3.882], [9.759, 6.881, 7.444], [4.717, 0.292, 5.368], [4.737, 2.232, 0.459], [6.012, 5.541, 6.472], [7.0, 8.308, 0.218], [5.184, 6.787, 8.752], [1.781, 6.292, 1.694], [8.594, 8.306, 2.338], [3.689, 4.932, 7.042], [5.751, 4.112, 8.738], [7.272, 9.17, 6.289], [1.579, 4.207, 3.95], [9.402, 4.493, 8.605], [9.632, 1.979, 8.982], [7.524, 6.092, 8.5], [3.2, 8.293, 3.5], [6.569, 2.401, 5.318], [2.366, 9.37, 8.101], [9.559, 5.174, 5.539], [9.243, 1.603, 1.743], [2.111, 9.217, 5.462], [8.864, 2.726, 6.647], [9.851, 9.529, 6.876], [5.126, 6.738, 1.458], [3.177, 4.116, 9.516], [1.662, 1.429, 6.567], [6.28, 3.798, 2.08]], "Si": [[8.577, 8.235, 0.715], [5.134, 1.734, 4.785], [2.761, 2.588, 6.704], [8.396, 7.218, 3.553], [5.024, 2.728, 2.06], [2.823, 7.807, 5.009], [6.108, 5.576, 8.075], [8.726, 9.302, 5.695], [0.094, 1.076, 0.336], [0.284, 5.823, 1.496], [5.495, 7.686, 0.207], [9.757, 1.486, 3.381], [4.5, 5.786, 5.86], [1.483, 9.807, 6.844], [9.918, 4.559, 4.083], [9.108, 6.063, 8.674], [8.203, 2.259, 5.239], [2.482, 4.924, 8.167], [4.485, 3.189, 9.097], [3.204, 3.975, 4.022], [0.109, 6.696, 5.875], [9.889, 3.153, 7.852]]}}, "structure_relaxed_by_dft": {"cubic_cell_side_angstrom": 9.939, "positions_angstrom": {"Mg": [[5.721, 8.619, 5.452], [5.872, 5.643, 2.914], [3.26, 0.509, 9.574], [3.452, 7.801, 8.19], [3.303, 6.745, 2.333], [1.958, 3.573, 1.116], [3.036, 0.324, 3.889], [8.258, 3.358, 1.913]], "N": [[4.106, 7.469, 6.081], [9.222, 7.869, 4.951], [8.8, 0.748, 4.629], [9.359, 5.831, 3.016], [9.049, 3.086, 3.892], [4.189, 5.373, 4.204], [9.384, 6.737, 0.301], [5.001, 1.474, 3.07], [3.652, 2.768, 5.16], [1.577, 3.681, 7.369]], "O": [[3.87, 2.195, 7.906], [2.122, 6.415, 8.504], [1.719, 1.426, 0.52], [9.493, 9.515, 0.136], [3.556, 3.582, 2.39], [1.392, 1.226, 3.375], [0.026, 4.106, 1.212], [1.642, 6.667, 5.461], [4.376, 8.846, 9.839], [6.902, 6.996, 3.822], [9.701, 6.933, 7.448], [4.663, 0.316, 5.333], [4.693, 2.272, 0.419], [6.002, 5.611, 6.453], [7.042, 8.248, 0.27], [5.184, 6.741, 8.803], [1.835, 5.819, 1.561], [8.689, 8.345, 2.339], [3.694, 4.907, 6.965], [5.751, 4.097, 8.678], [7.26, 9.224, 6.312], [1.584, 4.22, 3.963], [9.491, 4.52, 8.579], [9.657, 2.001, 8.984], [7.533, 6.037, 8.519], [3.07, 8.193, 3.562], [6.567, 2.383, 5.253], [2.316, 9.429, 8.167], [9.528, 5.177, 5.543], [9.244, 1.536, 1.766], [2.054, 9.205, 5.529], [8.852, 2.73, 6.647], [9.812, 9.588, 6.93], [5.084, 6.79, 1.493], [3.176, 4.18, 9.436], [1.679, 1.445, 6.525], [6.271, 3.792, 2.043]], "Si": [[8.628, 8.25, 0.724], [5.118, 1.734, 4.731], [2.774, 2.609, 6.657], [8.466, 7.257, 3.55], [5.001, 2.732, 2.024], [2.756, 7.808, 5.107], [6.103, 5.585, 8.072], [8.716, 9.33, 5.728], [0.133, 1.095, 0.343], [0.232, 5.72, 1.476], [5.488, 7.719, 0.227], [9.785, 1.48, 3.407], [4.49, 5.835, 5.831], [1.451, 9.847, 6.893], [9.921, 4.569, 4.092], [9.123, 6.074, 8.678], [8.2, 2.258, 5.23], [2.475, 4.967, 8.074], [4.456, 3.225, 9.044], [3.211, 3.991, 4.006], [0.067, 6.7, 5.889], [9.902, 3.153, 7.827]]}}, "run_times": ["a learned potential's quench at 7 K/ps in LAMMPS, 4 melts to a run, 4 runs (399 to 404 atoms): 4,891 to 6,106 s each on 4 vCPUs (AMD EPYC).", "a learned potential's quench of 6 small cells in LAMMPS (79 atoms): 407 s on 4 vCPUs (AMD EPYC).", "r²SCAN relaxation, 6 runs (77 to 79 atoms): 17 to 69 s each on 16 vCPUs (AMD EPYC, Intel Xeon).", "r²SCAN single point, 6 runs (77 to 79 atoms): 5 to 11 s each on 16 vCPUs (AMD EPYC).", "HSE06 single point, 6 runs (77 to 79 atoms): 11 to 23 s each on 16 vCPUs (AMD EPYC, Intel Xeon)."]}